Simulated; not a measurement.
{"formula": "MgRh3Ga2", "space_group": "P6/mmm", "property": "Bader charges", "method": {"name": "r²SCAN, with Bader's analysis of the density", "program": "our DFT code", "known_error": "In our tests on over 100 crystals, our DFT code's and VASP's mean charges of an element differed by 0.01 e in the median, and by about 0.3 e at most, in perchlorates, where our DFT code's match a calculation with all the electrons."}, "notes": ["A Bader charge is not an oxidation state: in a salt it's usually smaller, and in an alloy it also counts how the atoms share the space.", "Our own script averages the atoms' charges, and gives any maximum of the density on a bond between two like atoms of a non-metal or metalloid to those atoms.", "Electrons between the atoms, as in an electride, count as an atom's unless the density has a maximum there."], "structure": {"cell": {"a": 5.497, "c": 3.777}, "sites": [["Mg", "1a", 0, 0, 0], ["Rh", "3g", 0.5, 0, 0.5], ["Ga", "2c", "1/3", "2/3", 0]], "relaxed_in": "r²SCAN", "starting_structure": "a guess, made by putting other elements into a known structure and scaling its cell"}, "values": {"mean_charges_e": {"Mg": 1.64, "Rh": -0.78, "Ga": 0.35}, "mean_basin_volumes_Å3": {"Mg": 7.4, "Rh": 21.3, "Ga": 13.7}}, "ground_state": {"method": "r²SCAN", "program": "our DFT code", "energy_above_hull_meV_per_atom": 387, "magnetic_order": "none"}, "notes_on_the_results": {"notes": ["The remaining notes are on the crystal's structure and ground state.", "The crystal lies 387 meV per atom above another structure of this formula, one built by analogy with a form of TmRh₃Ga₂, in space group P-3m1."]}, "run_times": {"this_property": ["Our DFT code, r²SCAN single point with Bader charges (6 atoms, 1,053 k-points): 11 s on 4 vCPUs (AMD EPYC)."]}}